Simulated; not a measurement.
{"series": "Adsorption of thiophene on H-ended (100) faces", "what_changes": "the semiconductor", "about": "These values are gathered from the members' own records, and the series may have further members that aren't given here. A pair of members is compared in the methods that have both. The methods disagree on it if two put it in opposite orders, each by more than any stated margin, and it's otherwise too close to tell if one is within that margin. Signs are counted likewise. A percentage is null where the mean size is within the margin. Agreement between methods doesn't show that they're right.", "quantities": [{"quantity": "adsorption energy, in eV", "methods_and_checks": ["Plane-wave PAW DFT, with one adsorbate in a periodic slab's cell. A learned potential proposed the poses, r²SCAN+rVV10 relaxed the best, and the other functionals took its lowest structure, which they relaxed again on metals and left as it was elsewhere, so another form may be lower in them. Each value is for the lowest structure found in which the adsorbate stays whole, counted from the clean slab and the free adsorbate, and is negative for binding. A member that reacted in every start, or in effect in its lowest structure, is missing. Reactions weren't searched for and no barrier was calculated, so a member with no remark on a lower product may be only metastable too. Members can also differ in their cell, as each one's coverage shows, and unlike surfaces in their slab's thickness and in how fully they're ended."], "members": [{"member": "diamond(100)-(2×1), with one H on each dimer atom", "note": "1.0 per nm²; no bond to the surface; its class is unchecked against measurements", "r²SCAN+rVV10": -0.37, "rev-vdW-DF2": -0.32, "RPBE-D3": -0.35, "HSE06-D3": -0.41, "ωB97M-V": -0.45}, {"member": "Si(100)-(2×1), with one H on each dimer atom", "note": "0.8 per nm²; no bond to the surface; its class is unchecked against measurements", "r²SCAN+rVV10": -0.29, "rev-vdW-DF2": -0.3, "RPBE-D3": -0.3, "HSE06-D3": -0.41, "ωB97M-V": -0.38}, {"member": "Si₀.₅Ge₀.₅(100)-(2×1), with one H on each dimer atom", "note": "0.8 per nm²; no bond to the surface; its class is unchecked against measurements", "r²SCAN+rVV10": -0.31, "rev-vdW-DF2": -0.3, "RPBE-D3": -0.33, "HSE06-D3": -0.44, "ωB97M-V": -0.4}], "agreement": {"margin": 0.05, "all methods": {"on_each_member's_sign": {"agree": 3, "disagree": 0}, "on_each_pair's_order": {"agree": 0, "disagree": 0, "too_close_to_tell": 3}}, "rev-vdW-DF2 against r²SCAN+rVV10": {"on_each_member's_sign": {"agree": 3, "disagree": 0}, "on_each_pair's_order": {"agree": 0, "disagree": 0, "too_close_to_tell": 3}, "mean_difference": 0.0167, "mean_absolute_difference_as_percent_of_the_mean_size": 7.2, "mean_absolute_difference_in_changes_between_members_as_percent_of_their_mean_size": 75.0}, "RPBE-D3 against r²SCAN+rVV10": {"on_each_member's_sign": {"agree": 3, "disagree": 0}, "on_each_pair's_order": {"agree": 0, "disagree": 0, "too_close_to_tell": 3}, "mean_difference": -0.00333, "mean_absolute_difference_as_percent_of_the_mean_size": 5.2, "mean_absolute_difference_in_changes_between_members_as_percent_of_their_mean_size": 50.0}, "HSE06-D3 against r²SCAN+rVV10": {"on_each_member's_sign": {"agree": 3, "disagree": 0}, "on_each_pair's_order": {"agree": 0, "disagree": 0, "too_close_to_tell": 3}, "mean_difference": -0.0967, "mean_absolute_difference_as_percent_of_the_mean_size": 29.9, "mean_absolute_difference_in_changes_between_members_as_percent_of_their_mean_size": 112.5}, "ωB97M-V against r²SCAN+rVV10": {"on_each_member's_sign": {"agree": 3, "disagree": 0}, "on_each_pair's_order": {"agree": 1, "disagree": 0, "too_close_to_tell": 2}, "mean_difference": -0.0867, "mean_absolute_difference_as_percent_of_the_mean_size": 26.8, "mean_absolute_difference_in_changes_between_members_as_percent_of_their_mean_size": 12.5}}}]}